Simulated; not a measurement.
{"material": "I-42d CuAlS₂(110) on I-42m Ag₂ZnSnS₄(001)", "family": "junctions of semiconductors and insulators", "design": {"substrate": "Ag2ZnSnS4", "film": "CuAlS2", "fit": 1}, "method": "One abrupt interface between two stoichiometric slabs in vacuum, at 0 K, with the film strained to the substrate. Indices are on the axes of each space group's standard setting. Each crystal was relaxed beforehand in r²SCAN+rVV10 in VASP. The learned potential PET-MAD ranked its faces and endings, and with D3 chose the arrangement, and but for magnetic metals and some other magnets set the film's thinning and inner displacements and each slab's far face, which DFT holds as they are. r²SCAN+rVV10 in our DFT code (PAW, 480 eV, dipole correction) relaxed up to 6 Å on each side of the interface, and the same atoms of each slab alone, for up to three pairs of endings. The values are those of the pair with the highest work of separation less the cost of its two cuts, which is the potential's less what the bare slabs gain in DFT. Band edges are those of the unstrained bulk crystals in HSE06, plus any spin–orbit shift from r²SCAN in VASP, lined up by the atoms' potentials in each slab's middle, and followed to the interface along any field there.", "check_against_measurements": {"summary": "The valence offsets were compared with published measurements on 103 pairs, whatever face was measured, and the conduction offsets on 40, many of them derived from measured gaps. They were 0.91 and 0.93 eV off (root mean square). Half of the valence offsets were within 0.38 eV, but 19 missed by over 1 eV, and the worst by 3.9 eV. Sorted afterwards, those with a face that is said to be made neutral by a partly filled plane, or with a warning of a field, did no better than predicting no change, and those with a gap of over 6 eV were about 1.2 eV off. The work and the dipole are unchecked. About a fifth of the library was added after this comparison: most of its magnets, ordered alloys and semimetals, every crystal of over 24 atoms, and those with Pr, Nd or a noble gas.", "properties": {"valence offset": {"bar": "missed, with a mean error in a change of 0.92 eV, against a bar of 0.35 and 1.76 for predicting no change", "least_change_taken_as_resolved": "0.95 eV"}, "conduction offset": {"bar": "missed, with a mean error in a change of 0.70 eV, against a bar of 0.35 and 1.42 for predicting no change", "least_change_taken_as_resolved": "0.95 eV"}}}, "warnings": ["Nothing tests how far the two crystals would react in time, or whether this interface could be grown. Other faces, endings or oxygen contents can give very different values."], "caution": "Some of these results are doubtful; see the notes after them.", "substrate": {"formula": "Ag2ZnSnS4", "space_group": "I-42m", "lattice_lengths_A": [5.451, 5.451, 12.152], "face": "(001)", "cells_in_the_ending": 1, "outer_planes_before_relaxing": "Ag, S₂ at 1.6 Å (the cut goes through a plane of Ag₂, and leaves it partly filled, with Ag)", "on_the_relaxed_bare_face": "each element's outermost atom lies at a depth of 0.0 Å for Ag, 0.4 Å for S, 1.8 Å for Zn and 1.9 Å for Sn", "hse06_gap_eV": 1.32, "r2scan_rvv10_gap_without_spin_orbit_coupling_eV": 0.64, "spin_orbit_coupling_included": true, "bare_ionisation_energy_eV": 5.62, "bare_electron_affinity_eV": 4.3}, "film": {"formula": "CuAlS2", "space_group": "I-42d", "lattice_lengths_A": [5.277, 5.277, 10.446], "face": "(110)", "cells_in_the_ending": 1, "outer_planes_before_relaxing": "CuAlS₂, CuAlS₂ at 1.9 Å", "on_the_relaxed_bare_face": "each element's outermost atom lies at a depth of 0.0 Å for S, 0.9 Å for Cu and 0.9 Å for Al", "note": "The lattice lengths are the unstrained crystal's, and the bare levels the strained film's.", "hse06_gap_eV": 3.14, "r2scan_rvv10_gap_without_spin_orbit_coupling_eV": 2.24, "spin_orbit_coupling_included": true, "bare_ionisation_energy_eV": 6.49, "bare_electron_affinity_eV": 3.35}, "fit": "3 cells of CuAlS₂(110) on 4 of Ag₂ZnSnS₄(001), with [001] along [100], in 118.8 Å² and 248 atoms; the film is strained by +4.4% and −2.6% in the plane and −1.4% along its normal", "values": {"valence_offset_eV": -0.66, "conduction_offset_eV": 1.15, "work_of_separation_J_per_m2": 0.37, "shortest_distance_across_A": 2.33, "interface_dipole_eV": 0.21, "alignment": "straddling (type I), with the lower conduction edge in Ag₂ZnSnS₄ and the higher valence edge in Ag₂ZnSnS₄"}, "standard_errors": {}, "definitions": {"valence_offset_eV": "The film's valence edge less the substrate's.", "conduction_offset_eV": "The film's conduction edge less the substrate's.", "work_of_separation_J_per_m2": "The energy to part the interface into two relaxed slabs, with the film still strained.", "shortest_distance_across_A": "The shortest distance between an atom of the substrate and one of the film.", "interface_dipole_eV": "How far joining raises the film's levels against the substrate's, from where a common vacuum level puts them."}, "search": ["the learned potential PET-MAD, with D3's dispersion, relaxed 32 placings, and has a work of separation of 0.38 J/m² for this one", "Ag₂ZnSnS₄ ends, before relaxing and in one cell of its face, in Ag, S₂ at 1.6 Å (the cut goes through a plane of Ag₂, and leaves it partly filled, with Ag)", "CuAlS₂ ends, before relaxing and in one cell of its face, in CuAlS₂, CuAlS₂ at 1.9 Å"], "other_endings": [], "bonding": "shortest distance across 2.33 Å (Al–S, the film's atom first); contacts within 1.17 times their covalent radii and 0.7 Å of both atoms' shortest: Al–S 0.8 per nm² at 2.33 Å, S–Ag 3.4 per nm² at 2.54–2.64 Å", "structure": {"cell_A": [[-10.901, 0.0, 0.0], [-5.451, -10.901, 0.0], [0.0, 0.0, 56.0]], "symbols": "Ag S S Zn Sn S S Ag Ag S S Zn Sn S S Ag Ag S S Zn Sn S S Ag Ag S S Zn Sn S S Ag Ag S S Zn Sn S S Ag Ag S S Zn Sn S S Ag Ag S S Zn Sn S S Ag Ag S S Zn Sn S S Ag Ag S S Zn Sn S S Ag Ag S S Zn Sn S S Ag Ag S S Zn Sn S S Ag Ag S S Zn Sn S S Ag Ag S S Zn Sn S S Ag Ag S S Zn Sn S S Ag Ag S S Zn Sn S S Ag Ag S S Zn Sn S S Ag S Cu Al S S Cu Al S S Cu Al S S Cu Al S S Cu Al S S Cu Al S S Cu Al S S Cu Al S S Cu Al S S Cu Al S S Cu Al S S Cu Al S S Cu Al S S Cu Al S S Cu Al S S Cu Al S S Cu Al S S Cu Al S S Cu Al S S Cu Al S S Cu Al S S Cu Al S S Cu Al S S Cu Al S S Cu Al S S Cu Al S S Cu Al S S Cu Al S S Cu Al S S Cu Al S", "substrate_atoms": 128, "positions_from_the_learned_potential_A": [[-8.19, -5.45, 7.22], [-9.77, -3.83, 7.63], [-6.59, -1.61, 7.63], [-8.18, -2.72, 9.02], [-10.9, -5.45, 9.08], [-6.88, -4.05, 10.47], [-9.48, -1.38, 10.47], [-10.9, -2.73, 12.11], [-8.18, -5.45, 12.11], [-6.78, -1.33, 13.75], [-9.57, -4.12, 13.75], [-10.9, -5.45, 15.15], [-8.18, -2.73, 15.15], [-9.57, -1.33, 16.55], [-6.78, -4.12, 16.55], [-8.18, -5.45, 18.18], [-10.9, -2.73, 18.18], [-9.5, -4.05, 19.82], [-6.85, -1.4, 19.82], [-8.18, -2.73, 21.22], [-10.9, -5.45, 21.22], [-6.85, -4.05, 22.62], [-9.5, -1.4, 22.62], [-10.9, -2.73, 24.26], [-8.18, -5.45, 24.26], [-6.77, -1.36, 25.85], [-9.58, -4.1, 25.89], [-10.49, -5.87, 26.98], [-8.12, -2.75, 27.3], [-9.36, -1.14, 28.56], [-6.96, -4.27, 28.79], [-5.59, -2.67, 29.93], [-2.73, -5.45, 7.22], [-4.32, -3.83, 7.63], [-1.14, -1.61, 7.63], [-2.73, -2.72, 9.02], [-5.45, -5.45, 9.08], [-12.33, -4.05, 10.47], [-4.03, -1.38, 10.47], [-5.45, -2.73, 12.11], [-13.63, -5.45, 12.11], [-1.33, -1.33, 13.75], [-4.12, -4.12, 13.75], [-5.45, -5.45, 15.15], [-2.73, -2.73, 15.15], [-4.12, -1.33, 16.55], [-12.23, -4.12, 16.55], [-13.63, -5.45, 18.18], [-5.45, -2.73, 18.18], [-4.05, -4.05, 19.82], [-1.4, -1.4, 19.82], [-2.73, -2.73, 21.22], [-5.45, -5.45, 21.22], [-12.3, -4.05, 22.62], [-4.05, -1.4, 22.62], [-5.45, -2.73, 24.26], [-13.63, -5.45, 24.26], [-1.42, -1.49, 25.99], [-4.12, -4.1, 26.02], [-5.47, -5.46, 27.38], [-2.93, -2.62, 27.55], [-4.17, -0.97, 28.72], [-12.83, -3.95, 29.5], [-10.98, -2.52, 29.68], [-8.19, -10.9, 7.22], [-9.77, -9.28, 7.63], [-6.59, -7.06, 7.63], [-8.18, -8.17, 9.02], [-10.9, -10.9, 9.08], [-6.88, -9.51, 10.47], [-9.48, -6.84, 10.47], [-10.9, -8.18, 12.11], [-8.18, -10.9, 12.11], [-6.78, -6.78, 13.75], [-9.57, -9.57, 13.75], [-10.9, -10.9, 15.15], [-8.18, -8.18, 15.15], [-9.57, -6.78, 16.55], [-6.78, -9.57, 16.55], [-8.18, -10.9, 18.18], [-10.9, -8.18, 18.18], [-9.5, -9.5, 19.82], [-6.85, -6.85, 19.82], [-8.18, -8.18, 21.22], [-10.9, -10.9, 21.22], [-6.85, -9.5, 22.62], [-9.5, -6.85, 22.62], [-10.9, -8.18, 24.26], [-8.18, -10.9, 24.26], [-6.75, -6.78, 25.91], [-9.57, -9.55, 25.87], [-11.02, -10.82, 27.24], [-8.05, -8.3, 27.29], [-9.29, -6.73, 28.67], [-6.88, -9.83, 28.73], [-5.13, -8.51, 29.76], [-13.64, -10.9, 7.22], [-15.22, -9.28, 7.63], [-12.04, -7.06, 7.63], [-13.63, -8.17, 9.02], [-5.45, -10.9, 9.08], [-12.33, -9.51, 10.47], [-4.03, -6.84, 10.47], [-5.45, -8.18, 12.11], [-13.63, -10.9, 12.11], [-12.23, -6.78, 13.75], [-15.02, -9.57, 13.75], [-16.35, -10.9, 15.15], [-13.63, -8.18, 15.15], [-4.12, -6.78, 16.55], [-12.23, -9.57, 16.55], [-13.63, -10.9, 18.18], [-5.45, -8.18, 18.18], [-14.96, -9.5, 19.82], [-12.3, -6.85, 19.82], [-13.63, -8.18, 21.22], [-16.35, -10.9, 21.22], [-12.3, -9.5, 22.62], [-4.05, -6.85, 22.62], [-5.45, -8.18, 24.26], [-13.63, -10.9, 24.26], [-12.24, -6.77, 25.88], [-15.07, -9.59, 25.83], [-10.93, -0.07, 27.22], [-13.69, -8.19, 27.25], [-3.96, -6.67, 28.66], [-12.5, -9.71, 28.68], [-10.74, -8.43, 29.63], [-6.78, -3.88, 48.78], [-11.23, -1.97, 47.85], [-11.34, -5.81, 47.82], [-12.29, -3.9, 48.39], [-4.0, -1.96, 46.65], [-7.84, -3.78, 46.79], [-2.73, -3.82, 46.6], [-4.0, -5.69, 46.54], [-12.26, -3.84, 44.76], [-10.87, -5.67, 44.84], [-10.87, -2.06, 44.77], [-6.78, -3.88, 44.74], [-4.08, -5.69, 42.95], [-2.7, -3.86, 42.91], [-8.17, -3.87, 42.93], [-4.09, -2.04, 42.9], [-6.82, -3.85, 41.11], [-10.87, -2.04, 41.09], [-10.9, -5.68, 41.08], [-12.25, -3.87, 41.06], [-4.08, -2.05, 39.27], [-8.15, -3.86, 39.23], [-2.72, -3.87, 39.25], [-4.09, -5.67, 39.22], [-12.27, -3.85, 37.43], [-10.87, -5.68, 37.41], [-10.9, -2.05, 37.4], [-6.8, -3.87, 37.38], [-4.02, -5.68, 35.63], [-2.6, -3.85, 35.46], [-8.16, -3.88, 35.58], [-4.05, -2.06, 35.59], [-6.72, -3.91, 33.84], [-10.75, -2.05, 33.64], [-10.95, -5.58, 33.69], [-12.31, -3.82, 33.49], [-4.13, -2.1, 31.94], [-3.01, -0.25, 32.37], [-2.87, -3.98, 31.64], [-4.26, -5.66, 31.67], [-12.23, -7.52, 48.78], [-5.78, -5.6, 47.85], [-5.89, -9.45, 47.82], [-6.84, -7.53, 48.39], [-9.45, -5.59, 46.65], [-13.29, -7.41, 46.79], [-8.18, -7.45, 46.6], [-9.45, -9.33, 46.54], [-6.81, -7.48, 44.76], [-5.42, -9.3, 44.84], [-5.42, -5.7, 44.77], [-12.23, -7.52, 44.74], [-9.53, -9.32, 42.95], [-8.15, -7.49, 42.91], [-13.62, -7.5, 42.93], [-9.54, -5.67, 42.9], [-12.27, -7.49, 41.11], [-5.42, -5.68, 41.09], [-5.45, -9.32, 41.08], [-6.8, -7.51, 41.06], [-9.53, -5.69, 39.27], [-13.6, -7.49, 39.23], [-8.17, -7.5, 39.25], [-9.54, -9.3, 39.22], [-6.82, -7.49, 37.43], [-5.42, -9.31, 37.41], [-5.45, -5.68, 37.4], [-12.25, -7.51, 37.38], [-9.51, -9.34, 35.59], [-8.19, -7.47, 35.47], [-13.59, -7.5, 35.55], [-9.58, -5.64, 35.54], [-12.19, -7.49, 33.76], [-5.16, -5.63, 33.69], [-5.47, -9.28, 33.76], [-6.72, -7.41, 33.71], [-9.59, -5.73, 31.91], [-8.42, -3.93, 32.45], [-8.62, -7.59, 32.59], [-9.45, -9.34, 31.63], [-1.33, -0.25, 48.78], [-11.23, -9.24, 47.85], [-5.89, -2.18, 47.82], [-6.84, -0.26, 48.39], [-14.9, -9.23, 46.65], [-2.39, -0.15, 46.79], [-8.18, -0.18, 46.6], [-9.45, -2.06, 46.54], [-6.81, -0.21, 44.76], [-5.42, -2.03, 44.84], [-10.87, -9.33, 44.77], [-1.33, -0.25, 44.74], [-9.53, -2.05, 42.95], [-8.15, -0.22, 42.91], [-2.72, -0.23, 42.93], [-14.99, -9.3, 42.9], [-1.37, -0.22, 41.11], [-10.87, -9.31, 41.09], [-5.45, -2.05, 41.08], [-6.8, -0.24, 41.06], [-14.98, -9.32, 39.27], [-2.7, -0.22, 39.23], [-8.17, -0.23, 39.25], [-9.54, -2.04, 39.22], [-6.82, -0.22, 37.43], [-5.42, -2.04, 37.41], [-10.9, -9.32, 37.4], [-1.35, -0.24, 37.38], [-9.52, -2.07, 35.6], [-8.14, -0.23, 35.42], [-2.7, -0.26, 35.56], [-14.98, -9.31, 35.56], [-1.3, -0.24, 33.77], [-10.61, -9.2, 33.57], [-5.4, -2.09, 33.77], [-6.64, -0.18, 33.68], [-14.96, -9.32, 31.99], [-13.95, -7.3, 32.45], [-8.54, -0.34, 32.55], [-9.45, -2.13, 31.8]], "relaxed_positions_A": [[-8.19, -5.45, 7.22], [-9.77, -3.83, 7.63], [-6.59, -1.61, 7.63], [-8.18, -2.72, 9.02], [-10.9, -5.45, 9.08], [-6.88, -4.05, 10.47], [-9.48, -1.38, 10.47], [-10.9, -2.73, 12.11], [-8.18, -5.45, 12.11], [-6.78, -1.33, 13.75], [-9.57, -4.12, 13.75], [-10.9, -5.45, 15.15], [-8.18, -2.73, 15.15], [-9.57, -1.33, 16.55], [-6.78, -4.12, 16.55], [-8.18, -5.45, 18.18], [-10.9, -2.73, 18.18], [-9.5, -4.05, 19.82], [-6.85, -1.4, 19.82], [-8.18, -2.73, 21.22], [-10.9, -5.45, 21.22], [-6.85, -4.05, 22.62], [-9.5, -1.4, 22.62], [-10.9, -2.73, 24.26], [-8.18, -5.45, 24.26], [-6.77, -1.36, 25.85], [-9.59, -4.1, 25.89], [-10.48, -5.86, 27.01], [-8.12, -2.75, 27.3], [-9.37, -1.15, 28.56], [-6.96, -4.26, 28.8], [-5.59, -2.67, 29.93], [-2.73, -5.45, 7.22], [-4.32, -3.83, 7.63], [-1.14, -1.61, 7.63], [-2.73, -2.72, 9.02], [-5.45, -5.45, 9.08], [-12.33, -4.05, 10.47], [-4.03, -1.38, 10.47], [-5.45, -2.73, 12.11], [-13.63, -5.45, 12.11], [-1.33, -1.33, 13.75], [-4.12, -4.12, 13.75], [-5.45, -5.45, 15.15], [-2.73, -2.73, 15.15], [-4.12, -1.33, 16.55], [-12.23, -4.12, 16.55], [-13.63, -5.45, 18.18], [-5.45, -2.73, 18.18], [-4.05, -4.05, 19.82], [-1.4, -1.4, 19.82], [-2.73, -2.73, 21.22], [-5.45, -5.45, 21.22], [-12.3, -4.05, 22.62], [-4.05, -1.4, 22.62], [-5.45, -2.73, 24.26], [-13.63, -5.45, 24.26], [-1.41, -1.48, 25.99], [-4.11, -4.09, 26.03], [-5.47, -5.45, 27.39], [-2.92, -2.61, 27.55], [-4.17, -0.96, 28.73], [-12.83, -3.96, 29.5], [-10.98, -2.54, 29.65], [-8.19, -10.9, 7.22], [-9.77, -9.28, 7.63], [-6.59, -7.06, 7.63], [-8.18, -8.17, 9.02], [-10.9, -10.9, 9.08], [-6.88, -9.51, 10.47], [-9.48, -6.84, 10.47], [-10.9, -8.18, 12.11], [-8.18, -10.9, 12.11], [-6.78, -6.78, 13.75], [-9.57, -9.57, 13.75], [-10.9, -10.9, 15.15], [-8.18, -8.18, 15.15], [-9.57, -6.78, 16.55], [-6.78, -9.57, 16.55], [-8.18, -10.9, 18.18], [-10.9, -8.18, 18.18], [-9.5, -9.5, 19.82], [-6.85, -6.85, 19.82], [-8.18, -8.18, 21.22], [-10.9, -10.9, 21.22], [-6.85, -9.5, 22.62], [-9.5, -6.85, 22.62], [-10.9, -8.18, 24.26], [-8.18, -10.9, 24.26], [-6.74, -6.78, 25.91], [-9.57, -9.55, 25.87], [-11.01, -10.82, 27.24], [-8.04, -8.29, 27.29], [-9.27, -6.74, 28.68], [-6.88, -9.83, 28.73], [-5.13, -8.52, 29.74], [-13.64, -10.9, 7.22], [-15.22, -9.28, 7.63], [-12.04, -7.06, 7.63], [-13.63, -8.17, 9.02], [-5.45, -10.9, 9.08], [-12.33, -9.51, 10.47], [-4.03, -6.84, 10.47], [-5.45, -8.18, 12.11], [-13.63, -10.9, 12.11], [-12.23, -6.78, 13.75], [-15.02, -9.57, 13.75], [-16.35, -10.9, 15.15], [-13.63, -8.18, 15.15], [-4.12, -6.78, 16.55], [-12.23, -9.57, 16.55], [-13.63, -10.9, 18.18], [-5.45, -8.18, 18.18], [-14.96, -9.5, 19.82], [-12.3, -6.85, 19.82], [-13.63, -8.18, 21.22], [-16.35, -10.9, 21.22], [-12.3, -9.5, 22.62], [-4.05, -6.85, 22.62], [-5.45, -8.18, 24.26], [-13.63, -10.9, 24.26], [-12.23, -6.76, 25.89], [-15.06, -9.58, 25.83], [-10.92, -0.06, 27.22], [-13.68, -8.18, 27.24], [-3.95, -6.67, 28.67], [-12.51, -9.72, 28.68], [-10.74, -8.44, 29.63], [-6.77, -3.89, 48.8], [-11.22, -1.98, 47.87], [-11.33, -5.82, 47.84], [-12.28, -3.9, 48.41], [-3.99, -1.97, 46.66], [-7.83, -3.79, 46.81], [-2.71, -3.83, 46.62], [-3.99, -5.7, 46.56], [-12.25, -3.85, 44.78], [-10.86, -5.67, 44.86], [-10.86, -2.07, 44.79], [-6.77, -3.89, 44.75], [-4.07, -5.69, 42.97], [-2.69, -3.86, 42.93], [-8.16, -3.87, 42.94], [-4.08, -2.04, 42.92], [-6.81, -3.86, 41.12], [-10.86, -2.05, 41.11], [-10.89, -5.69, 41.1], [-12.24, -3.88, 41.07], [-4.07, -2.06, 39.29], [-8.14, -3.86, 39.25], [-2.71, -3.87, 39.26], [-4.08, -5.68, 39.24], [-12.26, -3.86, 37.44], [-10.86, -5.68, 37.43], [-10.89, -2.06, 37.42], [-6.79, -3.88, 37.39], [-4.02, -5.69, 35.64], [-2.61, -3.86, 35.48], [-8.16, -3.88, 35.59], [-4.05, -2.05, 35.59], [-6.72, -3.91, 33.84], [-10.78, -2.08, 33.65], [-10.94, -5.58, 33.69], [-12.32, -3.83, 33.5], [-4.13, -2.09, 31.93], [-2.98, -0.23, 32.34], [-2.87, -3.98, 31.63], [-4.27, -5.65, 31.68], [-12.22, -7.52, 48.8], [-5.77, -5.61, 47.87], [-5.88, -9.45, 47.84], [-6.83, -7.54, 48.41], [-9.44, -5.6, 46.66], [-13.28, -7.42, 46.81], [-8.17, -7.46, 46.62], [-9.44, -9.33, 46.56], [-6.8, -7.49, 44.78], [-5.41, -9.31, 44.86], [-5.41, -5.71, 44.79], [-12.22, -7.52, 44.75], [-9.52, -9.33, 42.97], [-8.14, -7.5, 42.93], [-13.61, -7.51, 42.94], [-9.53, -5.68, 42.92], [-12.26, -7.49, 41.12], [-5.41, -5.68, 41.11], [-5.44, -9.33, 41.1], [-6.79, -7.51, 41.07], [-9.52, -5.69, 39.29], [-13.59, -7.5, 39.25], [-8.16, -7.51, 39.26], [-9.53, -9.31, 39.24], [-6.81, -7.49, 37.44], [-5.41, -9.32, 37.43], [-5.44, -5.69, 37.42], [-12.24, -7.51, 37.39], [-9.51, -9.34, 35.6], [-8.16, -7.47, 35.53], [-13.59, -7.51, 35.57], [-9.57, -5.64, 35.54], [-12.19, -7.49, 33.77], [-5.18, -5.65, 33.71], [-5.46, -9.29, 33.75], [-6.73, -7.43, 33.73], [-9.6, -5.71, 31.9], [-8.38, -3.91, 32.4], [-8.6, -7.58, 32.54], [-9.48, -9.33, 31.64], [-1.31, -0.26, 48.8], [-11.22, -9.25, 47.87], [-5.88, -2.19, 47.84], [-6.83, -0.27, 48.41], [-14.89, -9.24, 46.66], [-2.38, -0.15, 46.81], [-8.17, -0.19, 46.62], [-9.44, -2.07, 46.56], [-6.8, -0.22, 44.78], [-5.41, -2.04, 44.86], [-10.86, -9.34, 44.79], [-1.32, -0.26, 44.75], [-9.52, -2.06, 42.97], [-8.14, -0.23, 42.93], [-2.71, -0.24, 42.94], [-14.98, -9.31, 42.92], [-1.36, -0.23, 41.12], [-10.86, -9.32, 41.11], [-5.44, -2.06, 41.1], [-6.79, -0.25, 41.07], [-14.97, -9.33, 39.29], [-2.69, -0.23, 39.25], [-8.16, -0.24, 39.26], [-9.53, -2.04, 39.24], [-6.81, -0.23, 37.44], [-5.41, -2.05, 37.43], [-10.89, -9.33, 37.42], [-1.34, -0.25, 37.39], [-9.52, -2.07, 35.61], [-8.1, -0.23, 35.49], [-2.69, -0.25, 35.57], [-14.98, -9.31, 35.56], [-1.3, -0.24, 33.77], [-10.65, -9.23, 33.58], [-5.4, -2.1, 33.77], [-6.67, -0.19, 33.69], [-14.97, -9.3, 31.97], [-13.94, -7.29, 32.44], [-8.53, -0.33, 32.48], [-9.49, -2.12, 31.79]], "largest_force_eV_per_A": 0.029}, "notes_on_the_results": {"known_limit": "Our DFT code often warns that a k-mesh, which is shifted off Γ, lacks the crystal's symmetry. For 107 bulk crystals with that warning, the HSE06 gaps were within 0.1 eV of VASP's. Its effect on the slabs is untested. ", "warnings": ["Ag₂ZnSnS₄'s bare levels, and so the dipole, are those of its partly filled plane, and may be far from a real surface's. So may the line-up, where the crystals hardly bond."]}, "run_times": ["structure search with the learned potential PET-MAD and D3 (248 atoms): 414 s on 16 vCPUs (AMD EPYC).", "r²SCAN+rVV10 potentials and edges of a bulk crystal in our DFT code, 2 runs (8 atoms): 5 to 6 s each on 16 vCPUs (AMD EPYC).", "HSE06 band edges of a bulk crystal in our DFT code, 2 runs (8 atoms): 12 to 15 s each on 16 vCPUs (AMD EPYC).", "r²SCAN+rVV10 relaxation of a slab in our DFT code, 3 runs (120 to 248 atoms): 83 to 643 s each on 16 vCPUs (Intel Xeon).", "r²SCAN+rVV10 single point of a slab in our DFT code, 3 runs (120 to 248 atoms): 46 to 306 s each on 16 vCPUs (Intel Xeon)."]}